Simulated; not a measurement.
{"formula": "Ba5Cu2", "space_group": "C2/c", "property": "magnetic ground state among collinear orders", "method": {"name": "r²SCAN", "program": "dft", "known_error": "On metals with no moment on V to Ni or in an f shell in our tests, it told rightly whether a magnet has a net moment or is an antiferromagnet in 4 of 7, gave moments to 7 of 18 that have no magnetic order, and made weak magnets' moments several times too large. Its competing phases and elements may have used any of our builds. Put on one zero, their energies agreed within 0.13 meV per atom in nine of ten, but about one magnetic run in fifty ended in another state."}, "notes": ["The moments are spins alone, and a site's is that within a sphere whose radius is about 0.4 of its atom's shortest bond.", "A label such as Ba1 counts that element's sites, in the structure's order.", "The polarisation is averaged over about 0.1 eV.", "r²SCAN can give a metal moments that are too large, or that the real one lacks, and can choose the wrong order."], "caution": "Some of these results are doubtful; see the notes after them.", "structure": {"cell": {"a": 19.85, "b": 7.685, "c": 8.34, "beta": 98.05}, "sites": [["Ba", "4e", 0, 0.0661, 0.25], ["Ba", "8f", 0.0959, 0.4062, 0.9205], ["Ba", "8f", 0.2105, 0.0594, 0.3308], ["Cu", "8f", 0.1073, 0.1969, 0.5817]], "relaxed_in": "r²SCAN", "starting_structure": "a guess, made by putting other elements into a known structure and scaling its cell"}, "values": {"magnetic_order": "ferromagnetic", "kind_of_order_is_decided_in_this_method": true, "net_moment_μB_per_formula_unit": 0.77, "magnetisation_T": 0.028, "site_moments_μB": {"Ba1": 0.05, "Ba3": 0.04, "Cu": 0.05}, "spin_polarisation_at_fermi_level_percent": 9, "list_of_orders": [{"order": "parallel spins", "energy_meV_per_magnetic_atom": -49}, {"order": "weak moments", "energy_meV_per_magnetic_atom": -37}, {"order": "no moments", "energy_meV_per_magnetic_atom": 0}]}, "ground_state": {"method": "r²SCAN", "program": "dft", "energy_above_hull_meV_per_atom": 63}, "notes_on_the_results": {"notes": ["By their coarse meshes of k-points, the list's energies can be several meV off.", "This is the lowest state found from seven collinear starts. The list's distances and energies, per Cu, are from rougher runs with fewer k-points, on the structure relaxed from parallel spins. With the two compared states relaxed and with the full k-points, the best other state, which has no moments, lies 56 meV per Cu higher. Most of the moment lies outside the spheres of the atoms that count as magnetic, so these energies aren't couplings between those atoms' spins. The list leaves out further states, from −39 up."]}}